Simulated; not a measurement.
{"property": "ideal shear strength", "host": "Ni3Al", "host_structure": "L1₂", "load": "shear on (1 1 1) along [1 -1 0]", "series": ["Ideal strengths of L1₂ Ni3Al", "The ideal strength of L1₂ crystals in shear on (1 1 1) along [1 -1 0]"], "definition": "The crystal's (1 1 1) planes, whose normal is z, are sheared evenly towards [1 -1 0], which is x, with its atoms and the other five stresses relaxed. The ideal strength is the first peak of the true stress against the engineering strain, along a path that keeps the cell's periodicity and the symmetry that the load leaves. It is an upper bound for a crystal with no defects, and real ones usually fail far below it.", "method": "PBEsol, r²SCAN and RPBE each relaxed the crystal and followed its own path, in VASP 6.6.1 (a patched build), in a cell of 4 atoms with 3,456 k-points and Methfessel–Paxton smearing of 0.2 eV. All values are from plane waves to 600 eV and the PAW datasets Ni_sv_GW and Al. Stresses were corrected for the basis's Pulay stress. An optimiser of ours relaxed whatever the load's symmetry leaves free, until what was left should change the stress by about 1% or 0.02 GPa, though a point, even the peak, can be some 6% high where the crystal is about to give way. The highest point was then nudged, within that symmetry, and relaxed again more tightly. A fall of under 2% or 0.12 GPa isn't counted as a peak. The peak is the highest calculated point, so its strain can be off by half a step, and its stress can be about 2% low. The runs had collinear spin, from a ferromagnetic start. PBEsol's path was tested near its highest stress, and further back if it was unstable there. The test took the phonons by finite displacements (Phonopy), at the 2 wavevectors of a supercell of 8 atoms with 729 k-points, and long waves in every direction from the elastic constants under that stress. It misses instabilities at other wavevectors, and any that has healed by that strain. Wavevectors are in the conventional cell's reciprocal vectors. There is no spin–orbit coupling, zero-point motion or temperature.", "known_errors": "On the cases calculated so far, the main method missed its check against published measurements, most of them taken from abstracts or at second hand: a crystal's lowest limit in shear differed from the stress at an indenter's first pop-in by 38% (1.9 GPa) at the median of 22 crystals, and was the higher in 12, and the order was right in 83% of the pairs whose measurements differ by over 30%. In a sample of cases, a finer k-mesh with less smearing moved most peaks by under 1%, but several metals' by up to 7%. Where a curve pauses, the mesh can also decide whether that pause counts as the first peak, and so change the value severalfold. Single points in a second code, our DFT code, on the same structures gave most peak stresses within 2%, and all over 1 GPa within 6%. A metal's first slope is less certain than its peak. r²SCAN overstates ferromagnetic metals' moments, so PBEsol is the main method here.", "peak_stress_GPa": {"PBEsol": 5.08, "r2SCAN": 6.73, "RPBE": 4.8}, "agreement": "The methods span 1.93 GPa, or 35% of their mean size.", "strain_at_the_peak_percent": {"PBEsol": 16.2, "r2SCAN": 14.0, "RPBE": 13.1}, "how_the_path_ends": {"PBEsol, r2SCAN and RPBE": "The stress passes through a smooth peak."}, "earlier_instability": "In PBEsol no tested phonon or long wave is clearly unstable at a strain of 10.5%, where the stress is 97% of its highest.", "peak_stress_over_modulus_under_this_load_PBEsol": 0.076, "unstrained_crystal": {"space_group": "Pm-3m (221)", "conventional_cell_to_which_the_indices_refer": {"PBEsol": {"a_ang": 3.522}, "r2SCAN": {"a_ang": 3.524}, "RPBE": {"a_ang": 3.598}}, "modulus_under_this_load_from_the_elastic_constants_PBEsol_GPa": 67, "the_same_from_a_parabola_through_the_path's_first_three_points_PBEsol_GPa": 68, "structure_PBEsol": {"cell_ang": [[2.49, 1.438, 2.033], [-2.49, 1.438, 2.033], [0.0, -2.875, 2.033]], "atoms_ang": ["Ni -1.245 -0.719 2.033", "Ni 1.245 -0.719 2.033", "Ni 0.000 1.438 2.033", "Al 0.000 0.000 0.000"]}}, "path_PBEsol": {"columns": ["strain_percent", "stress_GPa", "energy_meV_per_atom", "volume_change_percent", "strain_along_z_percent", "the_Ni–Al_bond_that_stretches_most_ang", "moment_muB_per_cell"], "rows": ["0.0 | 0.0 | 0.0 | 0.0 | 0.0 | 2.49 | 0.72", "1.4 | 0.93 | 0.4 | 0.0 | 0.0 | 2.503 | 0.72", "3.5 | 2.25 | 2.7 | 0.0 | 0.0 | 2.524 | 0.7", "7.0 | 3.98 | 10.3 | 0.1 | 0.1 | 2.562 | 0.63", "10.5 | 4.94 | 21.3 | 0.1 | 0.2 | 2.606 | 0.46", "14.0 | 5.02 | 33.8 | 0.2 | 0.3 | 2.652 | 0", "16.2 | 5.08 | 41.5 | 0.2 | 0.3 | 2.682 | 0", "17.5 | 5.06 | 46.4 | 0.3 | 0.3 | 2.701 | 0", "19.2 | 4.95 | 52.7 | 0.4 | 0.3 | 2.727 | 0", "21.0 | 4.73 | 58.8 | 0.4 | 0.3 | 2.754 | 0"]}, "tests_of_stability_PBEsol": {"columns": ["strain_percent", "lowest_phonon", "stiffness_of_the_softest_long_wave_GPa"], "rows": ["10.5 | 1.85 THz at q = (0.5, 0.5, 0.5) | 15.4"]}, "path_r2SCAN_strain_percent_and_stress_GPa": "0.0 0.0; 1.4 0.93; 3.5 2.33; 7.0 4.65; 10.5 6.13; 12.2 6.53; 14.0 6.73; 15.8 6.72; 17.5 6.3", "path_RPBE_strain_percent_and_stress_GPa": "0.0 0.0; 1.4 0.82; 3.5 1.99; 7.0 3.64; 10.5 4.63; 12.2 4.78; 13.1 4.8; 14.0 4.78; 14.9 4.71; 15.8 4.59; 17.5 4.27", "at_the_highest_stress_PBEsol": {"space_group": "P-1 (2)", "stresses_xx_yy_zz_yz_xz_xy_GPa_tension_positive": [0.02, 0.01, 0.02, 0.0, 5.08, 0.01], "bonds_in_the_cell_with_their_lengths_unstrained_and_here_ang": ["2 Ni–Ni: 2.49 to 2.68", "2 Ni–Al: 2.49 to 2.68", "2 Ni–Ni: 2.49 to 2.59", "2 Ni–Al: 2.49 to 2.59", "2 Ni–Ni: 2.49 to 2.46", "2 Ni–Al: 2.49 to 2.46", "2 Ni–Ni: 2.49 to 2.45", "2 more sets", "2 Ni–Ni: 2.49 to 2.44", "2 Ni–Al: 2.49 to 2.42", "2 Ni–Ni: 2.49 to 2.42"], "structure": {"cell_ang": [[2.878, 1.307, 2.039], [-2.016, 1.307, 2.039], [0.123, -3.079, 2.039]], "atoms_ang": ["Ni -0.947 -0.886 2.039", "Ni 1.501 -0.886 2.039", "Ni 0.431 1.307 2.039", "Al 0.000 0.000 0.000"]}}, "run_times": ["PBEsol relaxation of the crystal, in VASP (4 atoms): 224 s on 16 vCPUs (AMD EPYC).", "PBEsol relaxations along the path, in VASP, 10 runs (4 atoms): 1,406 to 4,604 s each on 16 vCPUs (AMD EPYC).", "PBEsol phonons and stiffness of the unstrained crystal, in VASP (32 atoms): 4,349 s on 32 vCPUs (Intel Xeon).", "PBEsol phonons and stiffness of the strained crystal, in VASP (8 atoms): 7,309 s on 32 vCPUs (AMD EPYC).", "r²SCAN relaxation of the crystal, in VASP (4 atoms): 189 s on 16 vCPUs (Intel Xeon).", "r²SCAN relaxations along the path, in VASP, 9 runs (4 atoms): 1,874 to 6,572 s each on 16 vCPUs (AMD EPYC, Intel Xeon).", "RPBE relaxation of the crystal, in VASP (4 atoms): 126 s on 16 vCPUs (AMD EPYC).", "RPBE relaxations along the path, in VASP, 10 runs (4 atoms): 1,417 to 4,299 s each on 16 vCPUs (AMD EPYC, Intel Xeon)."]}